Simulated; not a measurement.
{"series": "Adsorption of AlMe3 on NHx-ended silicon nitride, beyond DFT", "what_changes": "its form and face", "about": "These values are gathered from the members' own records, and the series may have further members that aren't given here. A pair of members is compared in the methods that have both. The methods disagree on it if two put it in opposite orders, each by more than any stated margin, and it's otherwise too close to tell if one is within that margin. Signs are counted likewise. A percentage is null where the mean size is within the margin. Agreement between methods doesn't show that they're right.", "quantities": [{"quantity": "adsorption energy, in eV", "methods_and_checks": ["Plane-wave PAW DFT, with one adsorbate in a periodic slab's cell. A learned potential proposed the poses, r²SCAN+rVV10 relaxed the best, and the other functionals took its lowest structure, which they relaxed again on metals and left as it was elsewhere, so another form may be lower in them. Each value is for the lowest structure found in which the adsorbate stays whole, counted from the clean slab and the free adsorbate, and is negative for binding. A member that reacted in every start, or in effect in its lowest structure, is missing. Reactions weren't searched for and no barrier was calculated, so a member with no remark on a lower product may be only metastable too. Members can also differ in their cell, as each one's coverage shows, and unlike surfaces in their slab's thickness and in how fully they're ended. The methods beyond DFT are single points on r²SCAN+rVV10's structures. The RPA takes the whole slab and PBEsol's orbitals, and rSE adds renormalised single excitations. A CCSD(T)-corrected value is RPA+rSE's on the slab, or failing that r²SCAN+rVV10's, plus CCSD(T)'s difference from it on a capped cluster."], "members": [{"member": "β-Si₃N₄(0001) with 6.0 NH₂ and 6.0 NH per nm²", "note": "0.7 per nm²; Al bonded to the surface's N at 2.03 Å; counted from the monomer, though its vapour can be largely dimers; in r²SCAN+rVV10 its class is unchecked against measurements; in CCSD(T) its class is unchecked against measurements", "CCSD(T)-corrected": -1.39, "RPA+rSE": -1.4, "RPA": -1.27, "r²SCAN+rVV10": -1.48, "rev-vdW-DF2": -1.29, "RPBE-D3": -1.37, "HSE06-D3": -1.56, "ωB97M-V": -1.45}, {"member": "β-Si₃N₄(10-10) with 4.5 NH₂ and 4.5 NH per nm²", "note": "0.8 per nm²; Al bonded to the surface's N at 2.03 Å; counted from the monomer, though its vapour can be largely dimers; in r²SCAN+rVV10 its class is unchecked against measurements; in CCSD(T) its class is unchecked against measurements", "CCSD(T)-corrected": -1.52, "RPA+rSE": -1.53, "RPA": -1.39, "r²SCAN+rVV10": -1.61, "rev-vdW-DF2": -1.45, "RPBE-D3": -1.47, "HSE06-D3": -1.69, "ωB97M-V": -1.63}, {"member": "amorphous Si₃N₄ with 4.3 NH₂ and 4.3 NH per nm²", "note": "0.9 per nm²; Al bonded to the surface's N at 2.04 Å; counted from a metastable form of the clean slab; counted from the monomer, though its vapour can be largely dimers; in r²SCAN+rVV10 its class is unchecked against measurements; in CCSD(T) its class is unchecked against measurements", "CCSD(T)-corrected": -1.56, "RPA+rSE": -1.59, "RPA": -1.4, "r²SCAN+rVV10": -1.65, "rev-vdW-DF2": -1.46, "RPBE-D3": -1.5, "HSE06-D3": -1.79, "ωB97M-V": -1.66}], "agreement": {"margin": 0.05, "all methods": {"on_each_member's_sign": {"agree": 3, "disagree": 0}, "on_each_pair's_order": {"agree": 2, "disagree": 0, "too_close_to_tell": 1}}, "RPA+rSE against CCSD(T)-corrected": {"on_each_member's_sign": {"agree": 3, "disagree": 0}, "on_each_pair's_order": {"agree": 2, "disagree": 0, "too_close_to_tell": 1}, "mean_difference": -0.0167, "mean_absolute_difference_as_percent_of_the_mean_size": 1.1, "mean_absolute_difference_in_changes_between_members_as_percent_of_their_mean_size": 11.8}, "RPA against CCSD(T)-corrected": {"on_each_member's_sign": {"agree": 3, "disagree": 0}, "on_each_pair's_order": {"agree": 2, "disagree": 0, "too_close_to_tell": 1}, "mean_difference": 0.137, "mean_absolute_difference_as_percent_of_the_mean_size": 9.2, "mean_absolute_difference_in_changes_between_members_as_percent_of_their_mean_size": 23.5}, "r²SCAN+rVV10 against CCSD(T)-corrected": {"on_each_member's_sign": {"agree": 3, "disagree": 0}, "on_each_pair's_order": {"agree": 2, "disagree": 0, "too_close_to_tell": 1}, "mean_difference": -0.09, "mean_absolute_difference_as_percent_of_the_mean_size": 6.0, "mean_absolute_difference_in_changes_between_members_as_percent_of_their_mean_size": 0.0}, "rev-vdW-DF2 against CCSD(T)-corrected": {"on_each_member's_sign": {"agree": 3, "disagree": 0}, "on_each_pair's_order": {"agree": 2, "disagree": 0, "too_close_to_tell": 1}, "mean_difference": 0.09, "mean_absolute_difference_as_percent_of_the_mean_size": 6.0, "mean_absolute_difference_in_changes_between_members_as_percent_of_their_mean_size": 17.6}, "RPBE-D3 against CCSD(T)-corrected": {"on_each_member's_sign": {"agree": 3, "disagree": 0}, "on_each_pair's_order": {"agree": 2, "disagree": 0, "too_close_to_tell": 1}, "mean_difference": 0.0433, "mean_absolute_difference_as_percent_of_the_mean_size": 2.9, "mean_absolute_difference_in_changes_between_members_as_percent_of_their_mean_size": 23.5}, "HSE06-D3 against CCSD(T)-corrected": {"on_each_member's_sign": {"agree": 3, "disagree": 0}, "on_each_pair's_order": {"agree": 2, "disagree": 0, "too_close_to_tell": 1}, "mean_difference": -0.19, "mean_absolute_difference_as_percent_of_the_mean_size": 12.8, "mean_absolute_difference_in_changes_between_members_as_percent_of_their_mean_size": 35.3}, "ωB97M-V against CCSD(T)-corrected": {"on_each_member's_sign": {"agree": 3, "disagree": 0}, "on_each_pair's_order": {"agree": 2, "disagree": 0, "too_close_to_tell": 1}, "mean_difference": -0.09, "mean_absolute_difference_as_percent_of_the_mean_size": 6.0, "mean_absolute_difference_in_changes_between_members_as_percent_of_their_mean_size": 29.4}}}]}